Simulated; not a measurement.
{"film": "amorphous In–Ga–Zn oxide (In:Ga:Zn = 1:2:1)", "defect": "one H in an oxygen vacancy", "series": "Single H atoms in oxygen vacancies in amorphous In–Ga–Zn oxide (In:Ga:Zn = 1:2:1), from site to site", "method": "Plane-wave PAW DFT in our DFT code, at the one k-point (¼, ¼, ¼) and at the film's own fixed lattice. r²SCAN found the structures, with the middle of a smooth cutoff at 330 eV in the searches and then at 540 eV. HSE06, DD-PBE0 and HISS are single points at those structures, at 510 eV. DD-PBE0 has 1/ε∞ = 0.287 of exact exchange, by the film's calculated ε∞, and HISS is a double range-separated hybrid. An even number of electrons was relaxed without spin, and then tested for a lower magnetic state in r²SCAN, but in the hybrids only at saddles with a narrow gap. \"HSE06, relaxed\" is no single point, but has each structure converged again in HSE06. At each charge DFT relaxed starting structures about the site, and for a full shell that stayed there a learned potential proposed more. The lowest form at the site was taken, which needn't be the lowest in the cell. Where hops were searched, it then settled, step by step, into any lower minimum that it reaches with its electrons kept, either over less than 0.2 eV or, if that minimum is no hop away, by a way no higher than its lowest hop. Values are for the settled form unless they say otherwise. Only forms with the H on metal were searched, and a hydroxyl beside trapped electrons may lie lower. Further electrons count as the defect's if a metal within 4.2 Å of the H has a good share of them, so their trap may be a new bond beside it. Some starts at −1 moved metals or an O by 1 to 3 Å to make room for one, and how fast such a form arises is unknown. The learned potential followed up only the first round of those starts, and only where that gave a new or lower form. A hop moves an O or H by over 1.5 Å to another site, or changes what an H is bonded to. It keeps any trapped electrons at every minimum and saddle on its way, and in r²SCAN has a barrier back of at least 0.15 eV. Its barrier is r²SCAN's highest saddle over the start, with no zero-point energy or correction for images. Where it has several, those within 0.1 eV of that one were tested too, and some lower ones, as where its prefactor is large. Its rate adds the waiting time over any of them that lengthens the wait by a quarter or more in some method. An untested one may still be the slowest. A rate is along that one way, and counts no time in any minimum but the start. A hop's end may fall further. A single hop may be undone, so these aren't the activation energies of diffusion. Climbing-image nudged elastic bands (NEBs) ran towards the likeliest neighbouring minima. A saddle was sought at each hump, and any that converged was relaxed down both sides, until saddles, or NEBs with no hump, joined the two ends, or a few rounds had run. The lowest hops found are given, with each sort of end in turn. Rates are from harmonic transition-state theory with quantum modes and no thermal expansion, times Skodje and Truhlar's tunnelling factor for a parabolic barrier. A prefactor is one saddle's rate divided by exp(−barrier/kT), so it includes the zero-point energy, which the barrier leaves out. Every method's rate has r²SCAN's prefactor, in which any other mode within 15 cm⁻¹ of zero counts as 15. The modes are the whole cell's, at the lower cutoff. Structures and charges are r²SCAN's. In, Ga and Zn count as bonded to O within 2.65, 2.35 and 2.5 Å, and to H within 2.45, 2.2 and 2.25. A bond to O is broken or made if it passes that by 0.15 Å on both sides. Coordinates are in Å from the O, the vacant site, the H or the middle of two H.", "film's_making": "The film is modelled by 8 cubic, periodic and stoichiometric cells of 171 atoms, with no surface and no hydrogen of their own. A learned potential cooled each from a melt, at 10 K/ps from 1,900 to 700 K, at no pressure. r²SCAN relaxed the cells to zero pressure, though a cube keeps a shear stress of about 1 GPa, and aged them: it put a vacancy (neutral, and +2) or a proton at each O, or a hydride beside each metal atom, relaxed, undid that and relaxed again, and kept any form that was over 0.04 eV lower with no O–O or metal–metal bond. A wider search can still find lower ones. A sputtered or ALD film isn't made so, and its structure may differ.", "known_errors": "At 34 sites r²SCAN's search was repeated with twice the effort and another seed. Of their 50 lowest barriers, 37 stayed within 0.05 eV. The rest moved by a median of 24%, and three several-fold, mostly as the defect began in another form. At the full cutoff and with opposite finite differences, 12 hops' r²SCAN prefactors moved by 0.08 of a decade (root mean square; 20%), but the harmonic approximation itself wasn't tested. Converged again in cells eight times as large, in r²SCAN at the lower cutoff, 61 barriers moved by 0.10 eV (root mean square; 12% of their mean), and most where the defect rearranges the film widely. Nine more had saddles whose filled level lay over r²SCAN's conduction edge or within 0.3 eV of it, and at least four of those ionised. Even with their electrons kept at the defect, the nine fell by 25% on average (17% in HSE06 at those structures), and two by over 75%. At the same structures, 31 r²SCAN barriers differed in VASP by 0.05 eV (root mean square; 6%). Against the RPA at the same structures, 36 barriers of defects with H were on average 12% lower in r²SCAN, and 7 to 8% in HSE06 and DD-PBE0, while HISS's scattered by 12%. For 24 of bare vacancies, the root mean square difference was 5% in HSE06 and DD-PBE0, 10% in r²SCAN and 14% in HISS.", "lab_check": "We found no measured barrier or rate that is known to be this defect's, so these values are unchecked. Models of films' anneals and transistors' drift that were built on like calculations have missed their tests against measurements.", "cell": {"atoms": "In18 Ga36 Zn18 O99", "side_Å": 13.03, "film's_density_g/cm³": 5.66}, "site": "cell 5, site 163 (InGaZn), an O that was chosen at random, apart from its cell's others, but its defect then led to a lower form of the cell, in which it needn't be a typical one", "charges": [{"charge": "+1", "start": {"vacant_O_site_in_the_perfect_film": {"its_metals_(and_how_many_O_each_has)": "Ga at 1.83 Å (4 O), Zn at 1.99 Å (4 O), In at 2.15 Å (5 O)", "Bader_charge_e": -1.3, "electron's_potential_energy_over_the_mean_at_O_eV": 0.17}, "hydrogen_is": "H on metal", "hydrogen": [{"nearest_O_Å": 2.735, "its_metals": "Ga at 1.60 Å (3 O)", "Bader_charge_e": -0.45}]}, "search": "49 relaxations at neighbouring places, 35 NEBs and 42 saddles", "hops": [{"hop": "from H on metal to a hydroxyl", "saddles_on_the_way": 2, "H_moves_Å": [0.68], "film's_change": {"furthest_move": "O by 1.20 Å", "move_over_0.5_Å": "2 O and 1 Zn", "bonds_broken": "2 Ga–O and 3 Zn–O", "bonds_made": "1 Ga–O and 2 Zn–O"}, "saddle": {"its_unstable_mode_moves_most": "H", "hydrogen": [{"nearest_O_Å": 1.345, "next_O_Å": 2.88, "between_those_O_Å": 3.64, "nearest_O's_metals": "Zn at 1.91 Å (4 O), In at 2.03 Å (4 O)", "its_metals": "Ga at 1.76 Å (3 O)", "Bader_charge_e": 0.06}], "atoms_within_3.5_Å_of_the_moving_H_xyz": "H 0.00 0.00 0.00; O 1.02 0.73 -0.48; Ga -1.58 -0.77 0.10; Zn 0.37 2.49 -0.15; In 1.61 -0.38 -2.08; O -2.15 -0.41 -1.88; Zn 1.89 -2.15 0.72; O -1.72 -2.60 0.32; O -0.78 2.79 1.40; O -2.90 -0.15 1.41; O 2.23 -2.16 -1.26; O 3.34 -0.47 0.61", "imaginary_wavenumber_cm⁻¹": 1123}, "end": {"hydrogen_is": "a hydroxyl", "hydrogen": [{"nearest_O_Å": 1.01, "next_O_Å": 2.92, "between_those_O_Å": 3.3, "nearest_O's_metals": "Zn at 1.92 Å (4 O), In at 2.05 Å (4 O)", "Bader_charge_e": 0.47}], "trapped_electrons": {"of_the_highest_filled_level": "Ga with 3 O has 25% (and gains 0.85 e)"}}, "end_over_the_start_eV": {"r²SCAN": 1.1, "HSE06": 1.14, "DD-PBE0": 1.22, "HISS": 1.41, "HSE06, relaxed": 1.13}, "barrier_eV": {"r²SCAN": 1.4, "HSE06": 1.48, "DD-PBE0": 1.55, "HISS": 1.73, "HSE06, relaxed": 1.48}, "barrier's_range_across_methods": {"eV": 0.33, "percent_of_their_mean": 21}, "zero-point_change_eV": -0.08, "rates": {"100 °C": {"prefactor_THz": 280.0, "log10_of_the_rate_per_second": {"r²SCAN": -4.4, "HSE06": -5.5, "DD-PBE0": -6.4, "HISS": -8.9, "HSE06, relaxed": -5.6}, "range_in_decades": 4.4, "H's_rate_over_D's": 3.0}, "250 °C": {"prefactor_THz": 110.0, "log10_of_the_rate_per_second": {"r²SCAN": 0.6, "HSE06": -0.2, "DD-PBE0": -0.9, "HISS": -2.6, "HSE06, relaxed": -0.2}, "range_in_decades": 3.1, "H's_rate_over_D's": 2.0}, "400 °C": {"prefactor_THz": 75.0, "log10_of_the_rate_per_second": {"r²SCAN": 3.4, "HSE06": 2.8, "DD-PBE0": 2.3, "HISS": 1.0, "HSE06, relaxed": 2.8}, "range_in_decades": 2.4, "H's_rate_over_D's": 1.7}}}, {"hop": "from H on metal to a hydroxyl", "saddles_on_the_way": 1, "H_moves_Å": [2.44], "film's_change": {"furthest_move": "O by 0.47 Å"}, "saddle": {"its_unstable_mode_moves_most": "H", "hydrogen": [{"nearest_O_Å": 1.369, "next_O_Å": 2.65, "between_those_O_Å": 2.52, "nearest_O's_metals": "Ga at 1.98 Å (4 O), Zn at 2.04 Å (5 O), In at 2.20 Å (5 O)", "its_metals": "Ga at 2.05 Å (3 O)", "Bader_charge_e": 0.09}], "atoms_within_3.5_Å_of_the_moving_H_xyz": "H 0.00 0.00 0.00; O 1.37 -0.03 -0.04; Ga -1.97 -0.50 -0.19; Zn 1.50 -2.02 0.37; In 1.22 -0.20 -2.23; Zn -0.65 2.47 -0.59; O 0.93 1.94 -1.53; Ga 2.39 1.65 -0.26; O 1.45 -1.39 2.38; Zn -0.11 -0.35 3.19; O -2.19 -2.36 -0.02; O 0.59 1.40 2.87; O 1.87 -2.14 -1.74; O -2.62 -0.08 -2.07; O -1.31 2.90 1.13", "imaginary_wavenumber_cm⁻¹": 1446}, "end": {"hydrogen_is": "a hydroxyl", "hydrogen": [{"nearest_O_Å": 0.981, "next_O_Å": 2.04, "between_those_O_Å": 2.86, "nearest_O's_metals": "Ga at 1.96 Å (4 O), Ga at 2.17 Å (5 O), Zn at 2.47 Å (5 O)", "Bader_charge_e": 0.59}], "trapped_electrons": {"of_the_highest_filled_level": "Ga with 3 O has 28% (and gains 0.82 e), In with 4 O has 9% (and gains 0.26 e), Zn with 3 O has 7% (and gains 0.13 e)", "closest_of_those_metals": "Ga–Zn at 3.20 Å, against 3.35 in the perfect film"}}, "end_over_the_start_eV": {"r²SCAN": 0.41, "HSE06": 0.39, "DD-PBE0": 0.45, "HISS": 0.66, "HSE06, relaxed": 0.35}, "barrier_eV": {"r²SCAN": 1.61, "HSE06": 1.67, "DD-PBE0": 1.75, "HISS": 1.96, "HSE06, relaxed": 1.68}, "barrier's_range_across_methods": {"eV": 0.35, "percent_of_their_mean": 20}, "zero-point_change_eV": -0.1, "rates": {"100 °C": {"prefactor_THz": 1300.0, "log10_of_the_rate_per_second": {"r²SCAN": -6.6, "HSE06": -7.5, "DD-PBE0": -8.5, "HISS": -11.4, "HSE06, relaxed": -7.6}, "range_in_decades": 4.8, "H's_rate_over_D's": 6.7}, "250 °C": {"prefactor_THz": 220.0, "log10_of_the_rate_per_second": {"r²SCAN": -1.2, "HSE06": -1.8, "DD-PBE0": -2.5, "HISS": -4.6, "HSE06, relaxed": -1.9}, "range_in_decades": 3.4, "H's_rate_over_D's": 2.5}, "400 °C": {"prefactor_THz": 120.0, "log10_of_the_rate_per_second": {"r²SCAN": 2.0, "HSE06": 1.6, "DD-PBE0": 1.0, "HISS": -0.6, "HSE06, relaxed": 1.5}, "range_in_decades": 2.6, "H's_rate_over_D's": 1.9}}}, {"hop": "H moves among the metals", "saddles_on_the_way": 3, "H_moves_Å": [4.47], "film's_change": {"furthest_move": "O by 1.37 Å", "move_over_0.5_Å": "3 O, 1 Ga and 1 Zn", "bonds_broken": "2 Zn–O", "bonds_made": "2 Ga–O and 2 Zn–O"}, "saddle": {"its_unstable_mode_moves_most": "H", "hydrogen": [{"nearest_O_Å": 2.037, "its_metals": "In at 1.78 Å (4 O), Zn at 2.11 Å (5 O)", "Bader_charge_e": -0.36}], "atoms_within_3.5_Å_of_the_moving_H_xyz": "H 0.00 0.00 0.00; In 0.88 -1.41 0.64; O -1.71 0.69 -0.86; Zn 1.62 1.35 0.12; O 1.03 0.45 1.99; Ga -1.92 -1.17 -0.67; O -0.57 -2.42 -0.60; O 2.68 -0.56 0.03; Ga -0.72 1.41 -2.29; O 1.28 1.76 -1.81; Zn -0.57 1.27 2.55; O -0.12 -0.20 -2.99; O -1.62 2.45 1.35; Ga -2.75 1.98 -0.07; O -3.00 -1.53 0.93"}, "end": {"hydrogen_is": "H on metal", "hydrogen": [{"nearest_O_Å": 2.293, "its_metals": "Zn at 1.74 Å (4 O), In at 1.83 Å (4 O)", "Bader_charge_e": -0.41}]}, "end_over_the_start_eV": {"r²SCAN": 1.37, "HSE06": 1.4, "DD-PBE0": 1.42, "HISS": 1.54, "HSE06, relaxed": 1.41}, "barrier_eV": {"r²SCAN": 1.96, "HSE06": 1.95, "DD-PBE0": 1.96, "HISS": 2.06, "HSE06, relaxed": 1.96}, "barrier's_range_across_methods": {"eV": 0.11, "percent_of_their_mean": 6}, "notes": ["It has no rates, as the start or the saddle has another imaginary mode, or the saddle none."]}]}], "note_on_the_runs": "A run of rough relaxations has up to four, with the time of all and the steps of the longest.", "run_times": ["rough r²SCAN relaxations of a search, in our DFT code, 34 runs (171 atoms): 325 to 670 s each on 8 vCPUs (AMD EPYC, Intel Xeon).", "rough r²SCAN bands, with their saddles and descents, in our DFT code, 69 runs (171 atoms): 154 to 2,176 s each on 8 vCPUs (AMD EPYC, Intel Xeon).", "r²SCAN saddle search and single point, in our DFT code, 3 runs (171 atoms): 310 to 387 s each on 8 vCPUs (AMD EPYC).", "single points in HSE06, DD-PBE0, HISS, with the search for lower states, in our DFT code, 6 runs (171 atoms): 37 to 55 s each on one H200.", "HSE06 saddle search and single point, in our DFT code, 3 runs (171 atoms): 31 to 45 s each on one H200.", "r²SCAN relaxation and single point, in our DFT code, 3 runs (171 atoms): 251 to 306 s each on 8 vCPUs (AMD EPYC).", "HSE06 relaxation and single point, in our DFT code, 3 runs (171 atoms): 22 to 29 s each on one H200.", "the whole cell's rough r²SCAN force constants, by finite differences, in our DFT code, 4 runs (171 atoms): 188 to 212 s each on one H200."]}